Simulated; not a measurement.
{"formula": "Cs5PTe", "space_group": "P4/mmm", "property": "orbital make-up of the electronic states", "method": {"name": "r²SCAN+rVV10, with Löwdin's projections of the states", "program": "our DFT code", "known_error": "In our tests on 61 crystals, our DFT code and VASP agreed within 0.05 eV on a centre and 1 point on a share nine times in ten, but another choice of orbitals often changes a share by 10 to 60% of itself, and typically moves a centre by 0.1 eV, or by 0.3 for an early metal's d and 0.7 for a metal's p."}, "notes": ["Our DFT code projects the states on free atoms' orbitals, made orthogonal by Löwdin's method, and our own script averages over energy, so counts and shares are approximate.", "A shell's centre is the mean energy of the middle 80% of its filled states, over all its element's atoms, and its marks are the means around their 10% and 90% points. Its count includes its share of the bonds, so a formally empty shell has one too.", "Energies are from the valence-band top, and states are counted down to −17 eV. A shell may have gaps between its marks, so its centre is a mean and needn't be a level. Weight in a distant band can pull a mark far out, and the centre too.", "The shares of the highest filled and the lowest empty state are means over any states that are degenerate with them. Those within 0.3 eV can differ, since a flatter band nearby can outweigh that state.", "The empty d shell of Cs isn't projected on, so the other atoms' shares take in part of that weight.", "These states are calculated without spin–orbit coupling, which would split Cs 5p and Te 5p."], "caution": "Some of these results are doubtful; see the notes after them.", "values": {"filled_shells": {"Cs 5p": {"electrons_per_atom": 6.0, "centre_eV": -10.31, "lower_mark_eV": -11.4, "upper_mark_eV": -9.7}, "P 3p": {"electrons_per_atom": 4.8, "centre_eV": -0.56, "lower_mark_eV": -0.9, "upper_mark_eV": -0.4}, "Te 5s": {"electrons_per_atom": 1.9, "centre_eV": -10.77, "lower_mark_eV": -11.5, "upper_mark_eV": -9.9}, "Te 5p": {"electrons_per_atom": 5.3, "centre_eV": -2.31, "lower_mark_eV": null, "upper_mark_eV": -2.2}}, "shares_within_0.3_eV_of_the_valence_band_top_percent": {"P 3p": 86, "the rest": 14}, "shares_within_0.3_eV_of_the_conduction_band_bottom_percent": {"P 3p": 2, "Te 5s": 2, "Te 5p": 1, "the rest": 94}, "shares_of_the_highest_filled_state_percent": {"P 3p": 92, "the rest": 8}, "shares_of_the_lowest_empty_state_percent": {"Te 5s": 4, "the rest": 96}}, "structure": {"cell": {"a": 5.879, "c": 9.36}, "sites": [["Cs", "1a", 0, 0, 0], ["Cs", "4i", 0, 0.5, 0.2929], ["P", "1b", 0, 0, 0.5], ["Te", "1c", 0.5, 0.5, 0]], "relaxed_in": "r²SCAN+rVV10", "starting_structure": "a guess, made by putting other elements into another crystal's structure, and relaxing or resizing it with learned potentials"}, "ground_state": {"method": "r²SCAN+rVV10", "program": "our DFT code", "energy_above_hull_meV_per_atom": 0, "magnetic_order": "none"}, "notes_on_the_results": {"notes": ["Part of Te 5p lies far down, among the s bands, which pull its lower mark down to −2.5 eV, so that isn't given as a value.", "The highest energy at which Cs 5p holds most of the states is −9.61 eV, and the next band begins 1.65 eV above that.", "The rest of the states lies in shells that aren't named, such as most elements' outer s, or in no orbital, as between the atoms. At the conduction-band bottom it is so large that the named shells are a poor description. Most metals' empty p shells aren't projected on, so their neighbours' counts and shares take in part of that weight.", "The remaining notes are on the crystal's structure and ground state.", "In r²SCAN+rVV10, a gap as narrow as this crystal's is often half the real one, or less."]}, "run_times": {"this_property": ["Our DFT code, r²SCAN+rVV10 single point with density of states (7 atoms, 75 k-points, 600-point k-mesh for the density of states): 20 s on 16 vCPUs (Intel Xeon)."]}}